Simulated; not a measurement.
{"material": "I4mm Pb₂ZrTiO₆(110) [perovskite (100)] on P-4m2 Ga₂AsP(100) [zincblende (110)]", "family": "junctions of semiconductors and insulators", "design": {"substrate": "Ga2AsP", "film": "Pb2ZrTiO6", "fit": 1}, "method": "One abrupt interface between two stoichiometric slabs in vacuum, at 0 K, with the film strained to the substrate. Indices are on the axes of each space group's standard setting. Each crystal was relaxed beforehand in r²SCAN+rVV10 in VASP. The learned potential PET-MAD ranked its faces and endings, and with D3 chose the arrangement, and but for magnetic metals and some other magnets set the film's thinning and inner displacements and each slab's far face, which DFT holds as they are. r²SCAN+rVV10 in our DFT code (PAW, 480 eV, dipole correction) relaxed up to 6 Å on each side of the interface, and the same atoms of each slab alone, for up to three pairs of endings. The values are those of the pair with the highest work of separation less the cost of its two cuts, which is the potential's less what the bare slabs gain in DFT. Band edges are those of the unstrained bulk crystals in HSE06, plus any spin–orbit shift, lined up by the atoms' potentials in each slab's middle, and followed to the interface along any field there. The spin–orbit shifts of Pb₂ZrTiO₆ are HSE06's own, on that build. They're how far the whole zone's edges move, against the mean potential, when the coupling is turned on. The spin–orbit shifts of Ga₂AsP are from r²SCAN in VASP.", "check_against_measurements": {"summary": "The valence offsets were compared with published measurements on 103 pairs, whatever face was measured, and the conduction offsets on 40, many of them derived from measured gaps. They were 0.91 and 0.93 eV off (root mean square). Half of the valence offsets were within 0.38 eV, but 19 missed by over 1 eV, and the worst by 3.9 eV. Sorted afterwards, those with a face that is said to be made neutral by a partly filled plane, or with a warning of a field, did no better than predicting no change, and those with a gap of over 6 eV were about 1.2 eV off. The work and the dipole are unchecked. About a fifth of the library was added after this comparison: most of its magnets, ordered alloys and semimetals, every crystal of over 24 atoms, and those with Pr, Nd or a noble gas.", "properties": {"valence offset": {"bar": "missed, with a mean error in a change of 0.92 eV, against a bar of 0.35 and 1.76 for predicting no change", "least_change_taken_as_resolved": "0.95 eV"}, "conduction offset": {"bar": "missed, with a mean error in a change of 0.70 eV, against a bar of 0.35 and 1.42 for predicting no change", "least_change_taken_as_resolved": "0.95 eV"}}}, "known_limit": "Our DFT code often warns that a k-mesh, which is shifted off Γ, lacks the crystal's symmetry. For 107 bulk crystals with that warning, the HSE06 gaps were within 0.1 eV of VASP's. Its effect on the slabs is untested.", "warnings": ["Under this face, Ga₂AsP's ordered cell has planes with unlike shares of As and P, where a random alloy's are alike. So its bare levels and the values belong to this ordering and ending, and needn't be the alloy's.", "Ga₂AsP is a small ordered cell, which stands for a crystal whose mixed atoms are usually disordered. Its gap and band edges may differ from a random one's by a few tenths of an eV.", "Pb₂ZrTiO₆ is a small ordered cell, which stands for a crystal whose mixed atoms are usually disordered. Its gap and band edges may differ from a random one's by a few tenths of an eV.", "Nothing tests how far the two crystals would react in time, or whether this interface could be grown. Other faces, endings or oxygen contents can give very different values."], "caution": "Some of these results are doubtful; see the notes after them.", "substrate": {"formula": "Ga2AsP", "space_group": "P-4m2", "lattice_lengths_A": [3.912, 3.912, 5.561], "face": "(100)", "cells_in_the_ending": 1, "outer_planes_before_relaxing": "GaP, GaAs at 2.0 Å", "on_the_relaxed_bare_face": "each element's outermost atom lies at a depth of 0.0 Å for P, 0.5 Å for Ga and 2.1 Å for As", "hse06_gap_eV": 1.76, "r2scan_rvv10_gap_without_spin_orbit_coupling_eV": 1.45, "spin_orbit_coupling_included": true, "bare_ionisation_energy_eV": 5.4, "bare_electron_affinity_eV": 3.64}, "film": {"formula": "Pb2ZrTiO6", "space_group": "I4mm", "lattice_lengths_A": [5.683, 5.683, 8.287], "face": "(110)", "cells_in_the_ending": 1, "outer_planes_before_relaxing": "ZrTiO₄, Pb₂O₂ at 2.0 Å", "on_the_relaxed_bare_face": "each element's outermost atom lies at a depth of 0.0 Å for O, 0.2 Å for Zr, 0.3 Å for Ti and 1.7 Å for Pb", "note": "The lattice lengths are the unstrained crystal's, and the bare levels the strained film's.", "hse06_gap_eV": 3.11, "r2scan_rvv10_gap_without_spin_orbit_coupling_eV": 2.58, "spin_orbit_coupling_included": true, "bare_ionisation_energy_eV": 5.94, "bare_electron_affinity_eV": 2.83}, "fit": "2 cells of Pb₂ZrTiO₆(110) on 3 of Ga₂AsP(100), with [1-11] along [001], in 65.3 Å² and 172 atoms; the film is strained by +2.1% and −4.0% in the plane and +1.1% along its normal", "values": {"valence_offset_eV": -2.28, "conduction_offset_eV": -0.93, "work_of_separation_J_per_m2": 0.91, "shortest_distance_across_A": 1.89, "interface_dipole_eV": -1.74, "alignment": "staggered (type II), with the lower conduction edge in Pb₂ZrTiO₆ and the higher valence edge in Ga₂AsP"}, "standard_errors": {}, "definitions": {"valence_offset_eV": "The film's valence edge less the substrate's.", "conduction_offset_eV": "The film's conduction edge less the substrate's.", "work_of_separation_J_per_m2": "The energy to part the interface into two relaxed slabs, with the film still strained.", "shortest_distance_across_A": "The shortest distance between an atom of the substrate and one of the film.", "interface_dipole_eV": "How far joining raises the film's levels against the substrate's, from where a common vacuum level puts them."}, "search": ["the learned potential PET-MAD, with D3's dispersion, relaxed 64 placings of 4 pairs of endings, and has a work of separation of 0.86 J/m² for this one", "Ga₂AsP ends, before relaxing and in one cell of its face, in GaP, GaAs at 2.0 Å", "Pb₂ZrTiO₆ ends, before relaxing and in one cell of its face, in ZrTiO₄, Pb₂O₂ at 2.0 Å", "Ga₂AsP's indices are on its ordered cell's axes, and its (100) is the (110) face of its parent zincblende", "Pb₂ZrTiO₆'s indices are on its ordered cell's axes, and its (110) is the (100) face of its parent perovskite"], "other_endings": ["in the same DFT with Ga₂AsP ending in GaAs, GaP at 2.0 Å, which ranks 0.24 J/m² behind: valence offset −2.00 eV, conduction offset −0.64 eV, dipole −1.44 eV and work of separation 0.67 J/m², with a bare ionisation energy of 5.39 eV for Ga₂AsP and O–Ga nearest across (its joined cell's furthest atom, of O, moved 0.96 Å; less sure, for a field in a slab and the start of a reaction or of mixing)", "in the same DFT with Pb₂ZrTiO₆ ending in Pb₂O₂, ZrTiO₄ at 2.1 Å, which ranks 0.51 J/m² behind: valence offset −1.53 eV, conduction offset −0.18 eV, dipole −1.35 eV and work of separation 0.41 J/m², with a bare ionisation energy of 5.59 eV for Pb₂ZrTiO₆ and O–Ga nearest across (its joined cell's furthest atom, of O, moved 1.31 Å; less sure, for a rearranged joined cell and the start of a reaction or of mixing)"], "bonding": "shortest distance across 1.89 Å (O–Ga, the film's atom first); contacts within 1.17 times their covalent radii and 0.7 Å of both atoms' shortest: O–Ga 4.6 per nm² at 1.89–2.01 Å, Ti–P 3.1 per nm² at 2.56–2.97 Å, Zr–P 3.1 per nm² at 2.84–3.06 Å", "structure": {"cell_A": [[0.0, 5.561, 0.0], [-11.737, 0.0, 0.0], [0.0, 0.0, 56.0]], "symbols": "Ga As Ga P Ga As Ga P Ga As Ga P Ga As Ga P Ga As Ga P Ga As Ga P Ga As Ga P Ga As Ga P Ga As Ga P Ga As Ga P Ga As Ga P Ga As Ga P Ga As Ga P Ga As Ga P Ga As Ga P Ga As Ga P Ga As Ga P Ga As Ga P O Pb Pb O Zr Ti O O O O O Pb Pb O Zr Ti O O O O O Pb Pb O Zr Ti O O O O O Pb Pb O Zr Ti O O O O O Pb Pb O Zr Ti O O O O O Pb Pb O Zr Ti O O O O O Pb Pb O Zr Ti O O O O O Pb Pb O Zr Ti O O O O O Pb Pb O Zr Ti O O O O O Pb Pb O Zr Ti O O O O", "substrate_atoms": 72, "positions_from_the_learned_potential_A": [[-5.87, 4.55, 7.58], [-7.82, 0.17, 6.85], [-7.82, 1.43, 8.97], [-5.86, 2.78, 9.12], [-5.86, 4.15, 11.07], [-7.82, 0.04, 11.01], [-7.82, 1.44, 13.0], [-5.87, 2.78, 13.0], [-5.87, 4.12, 14.95], [-7.82, 0.0, 14.95], [-7.82, 1.44, 16.91], [-5.87, 2.78, 16.91], [-5.87, 4.12, 18.86], [-7.82, 0.0, 18.86], [-7.82, 1.44, 20.82], [-5.87, 2.78, 20.82], [-5.87, 4.12, 22.78], [-7.82, 0.0, 22.78], [-7.84, 1.4, 24.78], [-5.9, 2.79, 24.72], [-5.86, 4.14, 26.69], [-7.85, 5.5, 26.75], [-7.76, 1.45, 28.67], [-5.81, 2.73, 28.53], [-1.96, 4.55, 7.58], [-3.91, 0.17, 6.85], [-3.91, 1.43, 8.97], [-1.95, 2.78, 9.12], [-1.95, 4.15, 11.07], [-3.91, 0.04, 11.01], [-3.91, 1.44, 13.0], [-1.96, 2.78, 13.0], [-1.96, 4.12, 14.95], [-3.91, 0.0, 14.95], [-3.91, 1.44, 16.91], [-1.96, 2.78, 16.91], [-1.96, 4.12, 18.86], [-3.91, 0.0, 18.86], [-3.91, 1.44, 20.82], [-1.96, 2.78, 20.82], [-1.96, 4.12, 22.78], [-3.91, 0.0, 22.78], [-3.94, 1.46, 24.72], [-1.94, 2.74, 24.66], [-1.96, 4.15, 26.52], [-3.89, 5.55, 26.63], [-3.82, 1.5, 28.5], [-2.05, 3.05, 28.53], [-9.78, 4.55, 7.58], [-11.74, 0.17, 6.85], [-11.73, 1.43, 8.97], [-9.78, 2.78, 9.12], [-9.78, 4.15, 11.07], [-11.73, 0.04, 11.01], [0.0, 1.44, 13.0], [-9.78, 2.78, 13.0], [-9.78, 4.12, 14.95], [0.0, 0.0, 14.95], [0.0, 1.44, 16.91], [-9.78, 2.78, 16.91], [-9.78, 4.12, 18.86], [0.0, 0.0, 18.86], [0.0, 1.44, 20.82], [-9.78, 2.78, 20.82], [-9.78, 4.12, 22.78], [0.0, 0.0, 22.78], [-11.7, 1.42, 24.75], [-9.78, 2.78, 24.74], [-9.79, 4.03, 26.79], [-11.73, 5.55, 26.72], [-0.28, 1.56, 28.55], [-9.75, 2.8, 28.81], [-2.56, 4.31, 49.15], [-10.73, 4.54, 49.12], [-1.87, 2.08, 49.12], [-11.29, 2.27, 49.04], [-2.24, 4.76, 47.17], [-11.04, 1.92, 47.2], [-0.62, 0.37, 47.29], [-10.09, 3.61, 47.07], [-9.55, 0.81, 47.26], [-1.23, 2.98, 47.09], [-11.31, 1.95, 45.18], [-2.04, 2.03, 45.05], [-10.84, 4.68, 45.07], [-2.49, 4.64, 45.06], [-11.06, 1.96, 43.08], [-2.26, 4.74, 43.08], [-9.69, 3.34, 43.09], [-1.02, 0.5, 43.08], [-1.04, 3.26, 43.08], [-9.76, 0.39, 43.09], [-2.5, 4.64, 41.11], [-10.81, 4.82, 41.04], [-2.0, 2.03, 41.06], [-11.3, 1.86, 41.0], [-2.26, 4.74, 39.02], [-11.07, 1.96, 39.02], [-0.89, 0.56, 39.03], [-9.82, 3.28, 39.02], [-9.85, 0.48, 39.02], [-0.96, 3.17, 39.03], [-11.3, 1.86, 37.05], [-2.01, 2.04, 36.97], [-10.81, 4.81, 37.0], [-2.5, 4.64, 36.93], [-11.06, 1.92, 35.01], [-2.28, 4.79, 35.0], [-9.67, 3.32, 34.85], [-1.04, 0.53, 35.12], [-1.06, 3.3, 34.92], [-9.72, 0.43, 35.03], [-2.44, 5.07, 32.85], [-11.02, 4.63, 33.02], [-2.2, 2.07, 33.04], [-11.58, 1.59, 32.99], [-2.12, 4.75, 30.81], [-11.04, 1.83, 31.24], [-0.78, 0.71, 30.28], [-9.74, 3.07, 31.71], [-9.98, 0.34, 31.21], [-0.75, 3.41, 31.29], [-8.42, 4.31, 49.15], [-4.86, 4.54, 49.12], [-7.74, 2.08, 49.12], [-5.42, 2.27, 49.04], [-8.11, 4.76, 47.17], [-5.17, 1.92, 47.2], [-6.49, 0.37, 47.29], [-4.23, 3.61, 47.07], [-3.68, 0.81, 47.26], [-7.1, 2.98, 47.09], [-5.44, 1.95, 45.18], [-7.91, 2.03, 45.05], [-4.97, 4.68, 45.07], [-8.36, 4.64, 45.06], [-5.19, 1.96, 43.08], [-8.13, 4.74, 43.08], [-3.82, 3.34, 43.09], [-6.89, 0.5, 43.08], [-6.91, 3.26, 43.08], [-3.89, 0.39, 43.09], [-8.36, 4.64, 41.11], [-4.94, 4.82, 41.04], [-7.87, 2.03, 41.06], [-5.43, 1.86, 41.0], [-8.12, 4.74, 39.02], [-5.2, 1.96, 39.02], [-6.76, 0.56, 39.03], [-3.95, 3.28, 39.02], [-3.98, 0.48, 39.02], [-6.82, 3.17, 39.03], [-5.43, 1.86, 37.05], [-7.87, 2.04, 36.97], [-4.94, 4.81, 37.0], [-8.37, 4.64, 36.93], [-5.23, 1.96, 34.96], [-8.12, 4.74, 34.92], [-3.82, 3.39, 34.78], [-6.82, 0.49, 35.05], [-6.86, 3.28, 34.95], [-3.85, 0.45, 35.03], [-8.17, 4.85, 33.0], [-4.96, 4.81, 32.98], [-7.96, 1.89, 32.94], [-5.28, 1.68, 32.81], [-8.33, 4.53, 30.96], [-5.12, 2.25, 30.95], [-7.34, 0.51, 30.25], [-3.89, 3.53, 31.13], [-3.9, 0.83, 30.35], [-6.8, 3.21, 31.29]], "relaxed_positions_A": [[-5.87, 4.55, 7.58], [-7.82, 0.17, 6.85], [-7.82, 1.43, 8.97], [-5.86, 2.78, 9.12], [-5.86, 4.15, 11.07], [-7.82, 0.04, 11.01], [-7.82, 1.44, 13.0], [-5.87, 2.78, 13.0], [-5.87, 4.12, 14.95], [-7.82, 0.0, 14.95], [-7.82, 1.44, 16.91], [-5.87, 2.78, 16.91], [-5.87, 4.12, 18.86], [-7.82, 0.0, 18.86], [-7.82, 1.44, 20.82], [-5.87, 2.78, 20.82], [-5.87, 4.12, 22.78], [-7.82, 0.0, 22.78], [-7.84, 1.41, 24.77], [-5.88, 2.78, 24.72], [-5.85, 4.15, 26.66], [-7.84, 5.51, 26.75], [-7.73, 1.46, 28.67], [-5.8, 2.77, 28.54], [-1.96, 4.55, 7.58], [-3.91, 0.17, 6.85], [-3.91, 1.43, 8.97], [-1.95, 2.78, 9.12], [-1.95, 4.15, 11.07], [-3.91, 0.04, 11.01], [-3.91, 1.44, 13.0], [-1.96, 2.78, 13.0], [-1.96, 4.12, 14.95], [-3.91, 0.0, 14.95], [-3.91, 1.44, 16.91], [-1.96, 2.78, 16.91], [-1.96, 4.12, 18.86], [-3.91, 0.0, 18.86], [-3.91, 1.44, 20.82], [-1.96, 2.78, 20.82], [-1.96, 4.12, 22.78], [-3.91, 0.0, 22.78], [-3.93, 1.47, 24.72], [-1.93, 2.75, 24.68], [-1.95, 4.15, 26.55], [-3.88, 5.56, 26.65], [-3.82, 1.51, 28.52], [-2.04, 3.05, 28.56], [-9.78, 4.55, 7.58], [-11.74, 0.17, 6.85], [-11.73, 1.43, 8.97], [-9.78, 2.78, 9.12], [-9.78, 4.15, 11.07], [-11.73, 0.04, 11.01], [0.0, 1.44, 13.0], [-9.78, 2.78, 13.0], [-9.78, 4.12, 14.95], [0.0, 0.0, 14.95], [0.0, 1.44, 16.91], [-9.78, 2.78, 16.91], [-9.78, 4.12, 18.86], [0.0, 0.0, 18.86], [0.0, 1.44, 20.82], [-9.78, 2.78, 20.82], [-9.78, 4.12, 22.78], [0.0, 0.0, 22.78], [-11.7, 1.43, 24.74], [-9.78, 2.79, 24.75], [-9.78, 4.05, 26.77], [-11.72, 5.57, 26.73], [-0.23, 1.59, 28.56], [-9.73, 2.82, 28.8], [-2.57, 4.3, 49.16], [-10.74, 4.53, 49.13], [-1.88, 2.06, 49.13], [-11.3, 2.25, 49.05], [-2.25, 4.74, 47.18], [-11.05, 1.9, 47.21], [-0.63, 0.36, 47.31], [-10.11, 3.6, 47.08], [-9.56, 0.79, 47.27], [-1.24, 2.96, 47.1], [-11.32, 1.94, 45.19], [-2.05, 2.01, 45.06], [-10.85, 4.67, 45.08], [-2.5, 4.63, 45.08], [-11.07, 1.94, 43.1], [-2.28, 4.72, 43.09], [-9.7, 3.32, 43.1], [-1.03, 0.48, 43.09], [-1.06, 3.24, 43.1], [-9.77, 0.38, 43.1], [-2.51, 4.62, 41.12], [-10.82, 4.8, 41.05], [-2.02, 2.02, 41.07], [-11.31, 1.84, 41.01], [-2.27, 4.72, 39.03], [-11.08, 1.94, 39.03], [-0.9, 0.54, 39.04], [-9.83, 3.26, 39.03], [-9.86, 0.46, 39.03], [-0.97, 3.16, 39.04], [-11.31, 1.84, 37.06], [-2.02, 2.02, 36.99], [-10.82, 4.8, 37.01], [-2.51, 4.62, 36.95], [-11.06, 1.91, 35.02], [-2.29, 4.78, 34.99], [-9.68, 3.3, 34.87], [-1.06, 0.53, 35.14], [-1.07, 3.3, 34.92], [-9.73, 0.41, 35.05], [-2.44, 5.04, 32.88], [-11.01, 4.62, 33.04], [-2.23, 2.08, 33.03], [-11.59, 1.56, 33.01], [-2.11, 4.77, 30.82], [-11.05, 1.82, 31.27], [-0.77, 0.72, 30.29], [-9.76, 3.05, 31.72], [-9.98, 0.34, 31.22], [-0.76, 3.41, 31.32], [-8.44, 4.3, 49.16], [-4.87, 4.53, 49.13], [-7.75, 2.06, 49.13], [-5.43, 2.25, 49.05], [-8.12, 4.74, 47.18], [-5.18, 1.9, 47.21], [-6.5, 0.36, 47.31], [-4.24, 3.6, 47.08], [-3.69, 0.79, 47.27], [-7.11, 2.96, 47.1], [-5.46, 1.94, 45.19], [-7.92, 2.01, 45.06], [-4.98, 4.67, 45.08], [-8.37, 4.63, 45.08], [-5.2, 1.94, 43.1], [-8.14, 4.72, 43.09], [-3.83, 3.32, 43.1], [-6.9, 0.48, 43.09], [-6.92, 3.24, 43.1], [-3.9, 0.38, 43.1], [-8.38, 4.62, 41.12], [-4.95, 4.8, 41.05], [-7.88, 2.02, 41.07], [-5.44, 1.84, 41.01], [-8.14, 4.72, 39.03], [-5.21, 1.94, 39.03], [-6.77, 0.54, 39.04], [-3.97, 3.26, 39.03], [-3.99, 0.46, 39.03], [-6.84, 3.16, 39.04], [-5.44, 1.84, 37.06], [-7.89, 2.02, 36.99], [-4.95, 4.8, 37.01], [-8.38, 4.62, 36.95], [-5.24, 1.94, 34.97], [-8.13, 4.72, 34.92], [-3.83, 3.37, 34.78], [-6.83, 0.48, 35.06], [-6.87, 3.27, 34.97], [-3.87, 0.43, 35.06], [-8.2, 4.82, 33.02], [-5.0, 4.79, 32.97], [-7.97, 1.88, 32.93], [-5.29, 1.67, 32.81], [-8.34, 4.51, 30.94], [-5.11, 2.24, 30.95], [-7.35, 0.5, 30.26], [-3.89, 3.52, 31.15], [-3.9, 0.82, 30.37], [-6.81, 3.21, 31.32]], "largest_force_eV_per_A": 0.011}, "notes_on_the_results": {"warnings": ["The slab of Pb₂ZrTiO₆ carries a field, by which its levels are put 0.12 eV lower at the interface than in its middle. The values are less sure for that.", "The crystals have begun to react or mix, and the values include that. These atoms have lost at least half of their shortest bonds to their own crystal, and are bonded to the other: 1 O of Pb₂ZrTiO₆ (from Ti to Ga).", "The comparison with measurements had no search of the whole zone, and took every spin–orbit shift from r²SCAN, so it doesn't test how the edges of Pb₂ZrTiO₆ are found here."]}, "run_times": ["structure search with the learned potential PET-MAD and D3 (172 atoms): 777 s on 16 vCPUs (AMD EPYC).", "r²SCAN+rVV10 potentials and edges of a bulk crystal in our DFT code, 2 runs (4 to 10 atoms): 7 s each on 16 vCPUs (AMD EPYC, Intel Xeon).", "HSE06 band edges of a bulk crystal in our DFT code, 2 runs (4 to 10 atoms): 6 to 39 s each on 16 vCPUs (AMD EPYC, Intel Xeon).", "r²SCAN+rVV10 relaxation of a slab in our DFT code, 7 runs (72 to 172 atoms): 64 to 1,154 s each on 16 vCPUs (AMD EPYC, Intel Xeon).", "r²SCAN+rVV10 single point of a slab in our DFT code, 7 runs (72 to 172 atoms): 46 to 228 s each on 16 vCPUs (AMD EPYC, Intel Xeon).", "HSE06 band edges of Ga₂AsP, at listed points and over the zone, in our DFT code (4 atoms): 11 s on 16 vCPUs (Intel Xeon).", "HSE06 band edges of Pb₂ZrTiO₆, at listed points and over the zone, in our DFT code (10 atoms): 21 s on 16 vCPUs (AMD EPYC).", "HSE06 band edges of Pb₂ZrTiO₆ over the zone, without and with spin–orbit coupling, each started from r²SCAN, in our DFT code (10 atoms): 351 s on 16 vCPUs (Intel Xeon)."]}